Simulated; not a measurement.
{"series": "On surfaces of AlF₃, a metal atom takes 1 NH₃", "what_changes": "the face or the site", "about": "These values are gathered from the members' own records, and the series may have further members that aren't given here. A pair of members is compared in the methods that have both. The methods disagree on it if two put it in opposite orders, each by more than any stated margin, and it's otherwise too close to tell if one is within that margin. Signs are counted likewise. A percentage is null where the mean size is within the margin. Agreement between methods doesn't show that they're right.", "quantities": [{"quantity": "the energy to take up the last ligand, in eV", "methods_and_checks": ["A model of a step in thermal atomic layer etching. Materials and reagents are varied systematically, so this pair needn't be a known or workable etch. Each value is the energy of its equation's right side less the left, so a large positive one is a very unfavourable step. What isn't in square brackets is a gas. Each gas is the one written molecule, though some would condense or form dimers, as those of Al and Ga do strongly. Plane-wave PAW DFT, with no zero-point terms. Learned potentials proposed the structures, r²SCAN+rVV10 converged them, and any other method is a single point on those. RPBE has no dispersion term, so can put a state that dispersion binds, as it does a large adsorbed molecule, far too high. This sort of step hasn't been checked against measurements on surfaces. With two or more ligands on the atom, one search alone can miss a far lower form. "], "members": [{"member": "amorphous AlF₃", "note": "[surface] + NH₃ → [Al with 1 NH₃]. With 1 NH₃, 1 of the surface's own F has gone to a new site, and that state's energy includes this, on which the methods can differ much. By a learned potential, the surface with 1 NH₃ on its Al atom is metastable by about 0.6 eV. Its own record lists a doubt.", "r²SCAN+rVV10": -1.4, "HSE06-D3(BJ)": -1.41, "rev-vdW-DF2": -1.35, "RPBE": -1.12, "ωB97M-V": -1.35}, {"member": "α-AlF₃(01-12) at its fivefold site", "note": "[surface] + NH₃ → [Al with 1 NH₃].", "r²SCAN+rVV10": -2.5, "HSE06-D3(BJ)": -2.4, "rev-vdW-DF2": -2.29, "RPBE": -1.69, "ωB97M-V": -2.42}, {"member": "α-AlF₃(01-12) at its sixfold site", "note": "[surface] + NH₃ → [Al with 1 NH₃]. With 1 NH₃, 1 of the surface's own F has gone to a new site, and that state's energy includes this, on which the methods can differ much. By a learned potential, the surface with 1 NH₃ on its Al atom is metastable by about 0.7 eV.", "r²SCAN+rVV10": -1.89, "HSE06-D3(BJ)": -1.78, "rev-vdW-DF2": -1.72, "RPBE": -1.16, "ωB97M-V": -1.81}, {"member": "α-AlF₃(01-12) with one added AlF₃ unit", "note": "[surface] + NH₃ → [Al with 1 NH₃]. By a learned potential, the surface with 1 NH₃ on its Al atom is metastable by about 0.7 eV.", "r²SCAN+rVV10": -1.55, "HSE06-D3(BJ)": -1.53, "rev-vdW-DF2": -1.55, "RPBE": -1.21, "ωB97M-V": -1.49}, {"member": "α-AlF₃(11-20)", "note": "[surface] + NH₃ → [Al with 1 NH₃].", "r²SCAN+rVV10": -2.22, "HSE06-D3(BJ)": -2.15, "rev-vdW-DF2": -2.04, "RPBE": -1.56, "ωB97M-V": -2.16}], "agreement": {"margin": 0.03, "all methods but RPBE": {"on_each_member's_sign": {"agree": 5, "disagree": 0}, "on_each_pair's_order": {"agree": 10, "disagree": 0}}, "all methods": {"on_each_member's_sign": {"agree": 5, "disagree": 0}, "on_each_pair's_order": {"agree": 9, "disagree": 1}}, "HSE06-D3(BJ) against r²SCAN+rVV10": {"on_each_member's_sign": {"agree": 5, "disagree": 0}, "on_each_pair's_order": {"agree": 10, "disagree": 0}, "mean_difference": 0.058, "mean_absolute_difference_as_percent_of_the_mean_size": 3.2, "mean_absolute_difference_in_changes_between_members_as_percent_of_their_mean_size": 11.1}, "rev-vdW-DF2 against r²SCAN+rVV10": {"on_each_member's_sign": {"agree": 5, "disagree": 0}, "on_each_pair's_order": {"agree": 10, "disagree": 0}, "mean_difference": 0.122, "mean_absolute_difference_as_percent_of_the_mean_size": 6.4, "mean_absolute_difference_in_changes_between_members_as_percent_of_their_mean_size": 19.2}, "ωB97M-V against r²SCAN+rVV10": {"on_each_member's_sign": {"agree": 5, "disagree": 0}, "on_each_pair's_order": {"agree": 10, "disagree": 0}, "mean_difference": 0.066, "mean_absolute_difference_as_percent_of_the_mean_size": 3.5, "mean_absolute_difference_in_changes_between_members_as_percent_of_their_mean_size": 2.8}, "RPBE against r²SCAN+rVV10": {"on_each_member's_sign": {"agree": 5, "disagree": 0}, "on_each_pair's_order": {"agree": 9, "disagree": 1}, "mean_difference": 0.564, "mean_absolute_difference_as_percent_of_the_mean_size": 29.5, "mean_absolute_difference_in_changes_between_members_as_percent_of_their_mean_size": 50.5}}}, {"quantity": "the energy for the atom to leave with its ligands, in eV", "methods_and_checks": ["A model of a step in thermal atomic layer etching. Materials and reagents are varied systematically, so this pair needn't be a known or workable etch. Each value is the energy of its equation's right side less the left, so a large positive one is a very unfavourable step. What isn't in square brackets is a gas. Each gas is the one written molecule, though some would condense or form dimers, as those of Al and Ga do strongly. Plane-wave PAW DFT, with no zero-point terms. Learned potentials proposed the structures, r²SCAN+rVV10 converged them, and any other method is a single point on those. RPBE has no dispersion term, so can put a state that dispersion binds, as it does a large adsorbed molecule, far too high. This sort of step hasn't been checked against measurements on surfaces. With two or more ligands on the atom, one search alone can miss a far lower form. "], "members": [{"member": "amorphous AlF₃", "note": "[Al with 1 NH₃] → [vacancy] + AlF₃(NH₃). With 1 NH₃, 1 of the surface's own F has gone to a new site, and that state's energy includes this, on which the methods can differ much. By a learned potential, the surface with 1 NH₃ on its Al atom is metastable by about 0.6 eV. Its own record lists a doubt.", "r²SCAN+rVV10": 3.91, "HSE06-D3(BJ)": 3.53, "rev-vdW-DF2": 3.33, "RPBE": 2.05, "ωB97M-V": 3.75}, {"member": "α-AlF₃(01-12) at its fivefold site", "note": "[Al with 1 NH₃] → [vacancy] + AlF₃(NH₃). In r²SCAN+rVV10 the vacancy can heal by 0.7 eV.", "r²SCAN+rVV10": 6.32, "HSE06-D3(BJ)": 5.81, "rev-vdW-DF2": 5.35, "RPBE": 3.44, "ωB97M-V": 6.09}, {"member": "α-AlF₃(01-12) at its sixfold site", "note": "[Al with 1 NH₃] → [vacancy] + AlF₃(NH₃). With 1 NH₃, 1 of the surface's own F has gone to a new site, and that state's energy includes this, on which the methods can differ much. By a learned potential, the surface with 1 NH₃ on its Al atom is metastable by about 0.7 eV. In r²SCAN+rVV10 the vacancy can heal by 0.8 eV.", "r²SCAN+rVV10": 5.78, "HSE06-D3(BJ)": 5.27, "rev-vdW-DF2": 4.83, "RPBE": 2.99, "ωB97M-V": 5.54}, {"member": "α-AlF₃(01-12) with one added AlF₃ unit", "note": "[Al with 1 NH₃] → [vacancy] + AlF₃(NH₃). By a learned potential, the surface with 1 NH₃ on its Al atom is metastable by about 0.7 eV.", "r²SCAN+rVV10": 3.18, "HSE06-D3(BJ)": 2.9, "rev-vdW-DF2": 2.7, "RPBE": 1.53, "ωB97M-V": 3.01}, {"member": "α-AlF₃(11-20)", "note": "[Al with 1 NH₃] → [vacancy] + AlF₃(NH₃). In r²SCAN+rVV10 the vacancy can heal by 0.9 eV.", "r²SCAN+rVV10": 4.63, "HSE06-D3(BJ)": 4.24, "rev-vdW-DF2": 3.86, "RPBE": 2.3, "ωB97M-V": 4.42}], "agreement": {"margin": 0.03, "all methods but RPBE": {"on_each_member's_sign": {"agree": 5, "disagree": 0}, "on_each_pair's_order": {"agree": 10, "disagree": 0}}, "all methods": {"on_each_member's_sign": {"agree": 5, "disagree": 0}, "on_each_pair's_order": {"agree": 10, "disagree": 0}}, "HSE06-D3(BJ) against r²SCAN+rVV10": {"on_each_member's_sign": {"agree": 5, "disagree": 0}, "on_each_pair's_order": {"agree": 10, "disagree": 0}, "mean_difference": -0.414, "mean_absolute_difference_as_percent_of_the_mean_size": 8.7, "mean_absolute_difference_in_changes_between_members_as_percent_of_their_mean_size": 7.2}, "rev-vdW-DF2 against r²SCAN+rVV10": {"on_each_member's_sign": {"agree": 5, "disagree": 0}, "on_each_pair's_order": {"agree": 10, "disagree": 0}, "mean_difference": -0.75, "mean_absolute_difference_as_percent_of_the_mean_size": 15.7, "mean_absolute_difference_in_changes_between_members_as_percent_of_their_mean_size": 16.6}, "ωB97M-V against r²SCAN+rVV10": {"on_each_member's_sign": {"agree": 5, "disagree": 0}, "on_each_pair's_order": {"agree": 10, "disagree": 0}, "mean_difference": -0.202, "mean_absolute_difference_as_percent_of_the_mean_size": 4.2, "mean_absolute_difference_in_changes_between_members_as_percent_of_their_mean_size": 2.7}, "RPBE against r²SCAN+rVV10": {"on_each_member's_sign": {"agree": 5, "disagree": 0}, "on_each_pair's_order": {"agree": 10, "disagree": 0}, "mean_difference": -2.3, "mean_absolute_difference_as_percent_of_the_mean_size": 48.3, "mean_absolute_difference_in_changes_between_members_as_percent_of_their_mean_size": 41.6}}}, {"quantity": "the energy of the whole removal from this site, in eV", "methods_and_checks": ["A model of a step in thermal atomic layer etching. Materials and reagents are varied systematically, so this pair needn't be a known or workable etch. Each value is the energy of its equation's right side less the left, so a large positive one is a very unfavourable step. What isn't in square brackets is a gas. Each gas is the one written molecule, though some would condense or form dimers, as those of Al and Ga do strongly. Plane-wave PAW DFT, with no zero-point terms. Learned potentials proposed the structures, r²SCAN+rVV10 converged them, and any other method is a single point on those. RPBE has no dispersion term, so can put a state that dispersion binds, as it does a large adsorbed molecule, far too high. This sort of step hasn't been checked against measurements on surfaces. With two or more ligands on the atom, one search alone can miss a far lower form. "], "members": [{"member": "amorphous AlF₃", "note": "[surface] + NH₃ → [vacancy] + AlF₃(NH₃). Its own record lists a doubt.", "r²SCAN+rVV10": 2.52, "HSE06-D3(BJ)": 2.11, "rev-vdW-DF2": 1.98, "RPBE": 0.94, "ωB97M-V": 2.4}, {"member": "α-AlF₃(01-12) at its fivefold site", "note": "[surface] + NH₃ → [vacancy] + AlF₃(NH₃). In r²SCAN+rVV10 the vacancy can heal by 0.7 eV.", "r²SCAN+rVV10": 3.82, "HSE06-D3(BJ)": 3.41, "rev-vdW-DF2": 3.06, "RPBE": 1.74, "ωB97M-V": 3.67}, {"member": "α-AlF₃(01-12) at its sixfold site", "note": "[surface] + NH₃ → [vacancy] + AlF₃(NH₃). In r²SCAN+rVV10 the vacancy can heal by 0.8 eV.", "r²SCAN+rVV10": 3.89, "HSE06-D3(BJ)": 3.48, "rev-vdW-DF2": 3.11, "RPBE": 1.83, "ωB97M-V": 3.73}, {"member": "α-AlF₃(01-12) with one added AlF₃ unit", "note": "[surface] + NH₃ → [vacancy] + AlF₃(NH₃).", "r²SCAN+rVV10": 1.64, "HSE06-D3(BJ)": 1.37, "rev-vdW-DF2": 1.15, "RPBE": 0.32, "ωB97M-V": 1.52}, {"member": "α-AlF₃(11-20)", "note": "[surface] + NH₃ → [vacancy] + AlF₃(NH₃). In r²SCAN+rVV10 the vacancy can heal by 0.9 eV.", "r²SCAN+rVV10": 2.41, "HSE06-D3(BJ)": 2.09, "rev-vdW-DF2": 1.82, "RPBE": 0.74, "ωB97M-V": 2.26}], "agreement": {"margin": 0.03, "all methods but RPBE": {"on_each_member's_sign": {"agree": 5, "disagree": 0}, "on_each_pair's_order": {"agree": 9, "disagree": 0, "too_close_to_tell": 1}}, "all methods": {"on_each_member's_sign": {"agree": 5, "disagree": 0}, "on_each_pair's_order": {"agree": 9, "disagree": 0, "too_close_to_tell": 1}}, "HSE06-D3(BJ) against r²SCAN+rVV10": {"on_each_member's_sign": {"agree": 5, "disagree": 0}, "on_each_pair's_order": {"agree": 9, "disagree": 0, "too_close_to_tell": 1}, "mean_difference": -0.364, "mean_absolute_difference_as_percent_of_the_mean_size": 12.7, "mean_absolute_difference_in_changes_between_members_as_percent_of_their_mean_size": 6.3}, "rev-vdW-DF2 against r²SCAN+rVV10": {"on_each_member's_sign": {"agree": 5, "disagree": 0}, "on_each_pair's_order": {"agree": 10, "disagree": 0}, "mean_difference": -0.632, "mean_absolute_difference_as_percent_of_the_mean_size": 22.1, "mean_absolute_difference_in_changes_between_members_as_percent_of_their_mean_size": 13.5}, "ωB97M-V against r²SCAN+rVV10": {"on_each_member's_sign": {"agree": 5, "disagree": 0}, "on_each_pair's_order": {"agree": 10, "disagree": 0}, "mean_difference": -0.14, "mean_absolute_difference_as_percent_of_the_mean_size": 4.9, "mean_absolute_difference_in_changes_between_members_as_percent_of_their_mean_size": 1.9}, "RPBE against r²SCAN+rVV10": {"on_each_member's_sign": {"agree": 5, "disagree": 0}, "on_each_pair's_order": {"agree": 10, "disagree": 0}, "mean_difference": -1.74, "mean_absolute_difference_as_percent_of_the_mean_size": 61.0, "mean_absolute_difference_in_changes_between_members_as_percent_of_their_mean_size": 33.8}}}]}